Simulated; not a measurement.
{"series": "Pairs of P on a site of In with a defect on a site of P in zinc-blende InP, at the charge 0", "what_changes": "the partner", "about": "These values are gathered from the members' own records, and the series may have further members that aren't given here. A pair of members is compared in the methods that have both. The methods disagree on it if two put it in opposite orders, each by more than any stated margin, and it's otherwise too close to tell if one is within that margin. Signs are counted likewise. A percentage is null where the mean size is within the margin. Agreement between methods doesn't show that they're right.", "quantities": [{"quantity": "the relaxation volume, in Å³", "methods_and_checks": ["Plane-wave PAW DFT, from supercells' stresses, with each method on its own lattice. Against measurements, and as a share of their mean size, HSE06 missed the volumes of 12 dopants in Si, Ge, GaAs and diamond by 20% on average, the pressure shifts of 16 levels in Si, Ge, GaAs and InP by 19%, and the traceless dipoles of 6 defects in Si and diamond by 26%, with every clear sign right. Most of those levels' shifts are largely the band's own. No other host was checked, and so no oxide or nitride."], "members": [{"member": "C on a site of P", "HSE06": -36.7, "DD-r²SCAN": -35.6, "r²SCAN": -35.5}, {"member": "N on a site of P", "HSE06": -27.6, "DD-r²SCAN": -27.2, "r²SCAN": -27.4}], "agreement": {"margin": 0.7, "all methods": {"on_each_member's_sign": {"agree": 2, "disagree": 0}, "on_each_pair's_order": {"agree": 1, "disagree": 0}}, "DD-r²SCAN against HSE06": {"on_each_member's_sign": {"agree": 2, "disagree": 0}, "on_each_pair's_order": {"agree": 1, "disagree": 0}, "mean_difference": 0.75, "mean_absolute_difference_as_percent_of_the_mean_size": 2.3, "mean_absolute_difference_in_changes_between_members_as_percent_of_their_mean_size": 7.7}, "r²SCAN against HSE06": {"on_each_member's_sign": {"agree": 2, "disagree": 0}, "on_each_pair's_order": {"agree": 1, "disagree": 0}, "mean_difference": 0.7, "mean_absolute_difference_as_percent_of_the_mean_size": 2.2, "mean_absolute_difference_in_changes_between_members_as_percent_of_their_mean_size": 11.0}}}]}